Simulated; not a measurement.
{"formula": "ZnWN2", "space_group": "P6_3mc", "property": "a calculation that gave no result", "of": {"calculation": "a search for hops corrected by DFT", "settings": {"ion": "Zn", "by": "interstitial", "directions": 3}}, "method": {"name": "a search for hops corrected by DFT, for the crystal as relaxed in r²SCAN", "program": "UPET 0.3.1, and the DFT code"}, "caution": "The crystal's structure or ground state is in some doubt; see the notes after the results.", "structure": {"cell": {"a": 2.917, "c": 11.454}, "sites": [["Zn", "2b", "1/3", "2/3", 0], ["W", "2b", "1/3", "2/3", 0.23], ["N", "2b", "1/3", "2/3", 0.6132], ["N", "2b", "1/3", "2/3", 0.8362]], "relaxed_in": "r²SCAN", "starting_structure": "a guess, made by putting other elements into another crystal's structure, and relaxing or resizing it with learned potentials"}, "ground_state": {"method": "r²SCAN", "program": "dft", "energy_above_hull_meV_per_atom": 12, "magnetic_order": "none"}, "notes_on_the_results": {"notes": ["No barrier is given for interstitial Zn in all three directions, since one candidate hop's saddle wasn't reached or wasn't sought, and the learned potential's rough energy halfway along it, 0.41 eV in this supercell, leaves open that this hop gives a lower path, once 0.31 eV is allowed for that energy's error. The search ran in the learned potential PET-OMat, in a supercell of 72 atoms that repeats every 8.8 Å, with the crystal's lattice held. The interstitial is neutral, since the crystal is a metal. As the potential relaxes it in this supercell, without DFT, the interstitial can rest in several forms. Form A is at (0.33, 0.67, 0.44), with 4 N at 1.97 to 2.10 Å, 1 W at 2.52 Å and 3 Zn at 2.31 Å. Form B, which is 0.63 eV higher, is at (0.00, 0.00, 0.41), with 3 N at 1.95 Å, 3 W at 2.73 Å and 3 Zn at 2.26 Å. In r²SCAN, form A is the lowest, and form B is 0.34 eV higher. Energies are counted from the interstitial's lowest form, and the potential's values, in the same supercell, are in brackets. Those values, all of the potential's other figures below and the lengths of the hops come from structures that the potential relaxed and DFT didn't. The interstitial's hop calculated in r²SCAN is one from form A to form B, in which 2 atoms move, but not in step, by 5.86 and 1.96 Å, with its saddle at 10.53 eV (11.15). The potential's own energies, on structures that it relaxed and DFT didn't, give 11.15 eV in this supercell. Taken as they stand, DFT's give a path in all three directions at 10.53 eV. That figure is at best an upper limit, and doesn't count as a value. The path also needs 1 other kind of hop, with a lower saddle, which only the potential calculated. Within one search, any second potential only recalculates the energies, with no atom moved, and its figures aren't given here.", "The remaining notes are on the crystal's structure and ground state.", "The ground state's bands, in r²SCAN, touch or overlap only slightly, and that functional can close a real gap."]}, "run_times": {"this_calculation": ["The learned potential PET-MAD, relaxations and nudged elastic bands for an interstitial's hops, then single points of the smaller cell in PET-OMat (73 atoms, at least 20 paths, minima and saddles relaxed again with 217 atoms): 4.7 h on 16 vCPUs (AMD EPYC).", "The learned potential PET-OMat, relaxations and nudged elastic bands for an interstitial's hops, then single points of the smaller cell in PET-MAD (73 atoms, at least 31 paths, minima and saddles relaxed again with 217 atoms): 4.8 h on 16 vCPUs (AMD EPYC).", "The learned potential PET-OMat, finite-difference Hessian to precondition DFT's steps, 3 runs (73 atoms): 56 to 63 s each on 4 vCPUs (AMD EPYC), summing to 2.9 min.", "r²SCAN single point, 8 runs (73 atoms, 100 k-points): 42 s to 2.7 min each on 16 vCPUs, summing to 11 min.", "Together these used 156 vCPU-hours."]}}